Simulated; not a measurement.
{"formula": "Na5H7S4O18", "space_group": "P-1", "property": "effective masses", "method": {"name": "r²SCAN without spin–orbit coupling or phonons, as the bare bands' conductivity masses, averaged over each edge's carriers at 300 K", "program": "The DFT code and BoltzTraP2 26.3.1", "known_error": "We have no test on bands as narrow as its holes', whose masses depend strongly on the functional, and whose real carriers often hop as small polarons, while in our tests the electrons' masses of 12 semiconductors were 8% off HSE06's."}, "notes": ["A carrier's mass is the harmonic mean over directions.", "The distance to the next band is the least at one k-point, among the states within 0.1 eV of the edge.", "Values are capped at 50 mₑ. A heavier mass is only rough, and the interpolation's noise can make it far too light.", "Coordinates of k are in the reciprocal axes of the conventional cell.", "The remaining notes are on the crystal's structure and ground state.", "The gap in r²SCAN is typically 20 to 30% too narrow, by our tests."], "structure": {"cell": {"a": 5.763, "b": 7.045, "c": 9.62, "alpha": 102.63, "beta": 98.74, "gamma": 99.98}, "sites": [["Na", "1a", 0, 0, 0], ["Na", "2i", 0.137, 0.1787, 0.3944], ["Na", "2i", 0.3591, 0.2537, 0.8063], ["H", "1f", 0.5, 0, 0.5], ["H", "2i", 0.0398, 0.6652, 0.0861], ["H", "2i", 0.1533, 0.3977, 0.0582], ["H", "2i", 0.2838, 0.5654, 0.6211], ["S", "2i", 0.2529, 0.6961, 0.3761], ["S", "2i", 0.404, 0.789, 0.8243], ["O", "2i", 0.0737, 0.8182, 0.4007], ["O", "2i", 0.1039, 0.3043, 0.9635], ["O", "2i", 0.2299, 0.5331, 0.4489], ["O", "2i", 0.2247, 0.9007, 0.7793], ["O", "2i", 0.2502, 0.6188, 0.2213], ["O", "2i", 0.3107, 0.568, 0.7272], ["O", "2i", 0.3612, 0.1359, 0.2059], ["O", "2i", 0.4093, 0.7663, 0.9702], ["O", "2i", 0.4968, 0.1683, 0.5594]], "relaxed_in": "r²SCAN", "starting_structure": "a guess, made by putting other elements into another crystal's structure, and relaxing or resizing it with learned potentials"}, "values": {"electron_mass_mₑ": 0.54, "electron_masses_by_direction_mₑ": {"at 12° from [011]": 0.53, "at 25° from [1−10]": 0.54, "at 17° from [11−1]": 0.55}, "electron_density_of_states_mass_mₑ": 0.53, "effective_density_of_conduction_states_at_300_K_per_cm3": 9.8e+18, "conduction_bottom_at": "Γ", "distance_to_the_next_conduction_band_eV": 1.6, "hole_mass_mₑ": 12, "hole_masses_by_direction_mₑ": {"along a": 4.2, "at 15° from b": "over 50", "at 11° from the normal to the ab plane": "over 50"}, "hole_density_of_states_mass_mₑ": 15, "effective_density_of_valence_states_at_300_K_per_cm3": 1.5e+21, "valence_top_at": "zone-boundary point k = (0, 0, 0.5)", "distance_to_the_next_valence_band_eV": 0.0}, "ground_state": {"method": "r²SCAN", "program": "dft", "energy_above_hull_meV_per_atom": 4, "magnetic_order": "none"}, "notes_on_the_results": {"notes": ["The valence band comes within 0.02 eV of its top at Γ too.", "Holes, whose edge lies at the zone-boundary point k = (0, 0, 0.5): 4.25 mₑ along a, 140 at 15° from b and 380 at 11° from the normal to the ab plane, with a harmonic mean of 12.2. Their band comes within 0.02 eV of that edge at Γ, where the gap counts as direct. Their density-of-states mass, with all bands and valleys, is 15.3 mₑ. At the edge's own wavevector, the next band lies 0.03 eV lower. Among the states within 0.1 eV of the edge, that vertical distance falls to zero."]}, "run_times": {"this_property": ["r²SCAN single point with band energies, 5 runs (34 atoms, 30 k-points): from 7 s (bands at 82 k-points) to 41 s (bands at 254 k-points) on 16 vCPUs, summing to 1.9 min.", "BoltzTraP2, band interpolation and Boltzmann transport (34 atoms, 8 bands, 508 irreducible k-points): 6 s on 4 vCPUs (AMD EPYC).", "Together these used 31 vCPU-minutes."]}}